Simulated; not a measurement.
{"property": "ideal tensile strength", "host": "Ta3N5", "host_structure": "anosovite-type", "load": "tension along [1 0 0]", "series": ["Ideal strengths of anosovite-type Ta3N5", "The ideal strength of anosovite-type crystals in tension along [1 0 0]"], "definition": "The crystal is stretched along [1 0 0], which is z, with its atoms and the other five stresses relaxed. The x axis is along [0 1 0]. The ideal strength is the first peak of the true stress against the engineering strain, along a path that keeps the cell's periodicity and the symmetry that the load leaves. It is an upper bound for a crystal with no defects, and real ones usually fail far below it.", "method": "r²SCAN, PBEsol and RPBE each relaxed the crystal and followed its own path, in VASP 6.6.1 (a patched build), in a cell of 16 atoms with 96 k-points and Gaussian smearing of 0.07 eV. All values are from plane waves to 600 eV and the PAW datasets Ta_sv_GW and N_GW_new. Stresses were corrected for the basis's Pulay stress. An optimiser of ours relaxed whatever the load's symmetry leaves free, until what was left should change the stress by about 1% or 0.02 GPa, though a point, even the peak, can be some 6% high where the crystal is about to give way. The highest point was then nudged, within that symmetry, and relaxed again more tightly. A fall of under 2% or 0.03 GPa isn't counted as a peak. The peak is the highest calculated point, so its strain can be off by half a step, and its stress can be about 2% low. HSE06 is a single point at r²SCAN's peak, on 16 k-points. Its stress is the slope of its energy along that path, with r²SCAN's change to the finer mesh added, so it only estimates its own peak. The runs had no spin, and at the highest stress a start from parallel moments found no lower state. r²SCAN's path was tested near its highest stress, and further back if it was unstable there. The test took the phonons by finite displacements (Phonopy), at the 2 wavevectors of a supercell of 32 atoms with 21 k-points, and long waves in every direction from the elastic constants under that stress. It misses instabilities at other wavevectors, and any that has healed by that strain. Wavevectors are in the conventional cell's reciprocal vectors. A long wave's stiffness isn't given where a phonon at Γ is imaginary. Gaps are those on the k-mesh. There is no spin–orbit coupling, zero-point motion or temperature.", "known_errors": "On the cases calculated so far, the main method missed its check against published measurements, most of them taken from abstracts or at second hand: the limit in tension should be at least the strength of the best whiskers, nanowires and sheets, and was 2.4 times that at the median of 31 axes. But it was over 10% below in 5, mostly fcc metals along [1 1 0], whose measurements are themselves doubtful. Over all, the order was right in 84% of the pairs whose measurements differ by over 30%. In a sample of cases, a finer k-mesh with less smearing moved most peaks by under 1%, but several metals' by up to 7%. Where a curve pauses, the mesh can also decide whether that pause counts as the first peak, and so change the value severalfold. Single points in a second code, our DFT code, on the same structures gave most peak stresses within 2%, and all over 1 GPa within 6%. Where PBEsol's peak was estimated in the same way as HSE06's, as a test, it missed that functional's own by 1% at the median, but by over 10% in a few cases.", "peak_stress_GPa": {"r2SCAN": 41.1, "PBEsol": 41.4, "RPBE": 35.3, "HSE06": 41.0}, "agreement": "The methods span 6.1 GPa, or 15% of their mean size.", "strain_at_the_peak_percent": {"r2SCAN": 25.0, "PBEsol": 25.0, "RPBE": 25.0}, "how_the_path_ends": {"r2SCAN, PBEsol and RPBE": "The stress passes through a smooth peak."}, "earlier_instability": "In r²SCAN the path becomes unstable at about 7.5% strain and 20.5 GPa, which is 50% of its highest stress, by a soft phonon at Γ. Beyond that the crystal would leave this path. It may fail there, or turn into a less symmetric form that carries more, which wasn't followed.", "peak_stress_over_modulus_under_this_load_r2SCAN": 0.146, "unstrained_crystal": {"space_group": "Cmcm (63)", "conventional_cell_to_which_the_indices_refer": {"r2SCAN": {"a_ang": 3.874, "b_ang": 10.262, "c_ang": 10.296}, "PBEsol": {"a_ang": 3.88, "b_ang": 10.22, "c_ang": 10.241}, "RPBE": {"a_ang": 3.921, "b_ang": 10.358, "c_ang": 10.399}}, "modulus_under_this_load_from_the_elastic_constants_r2SCAN_GPa": 282, "the_same_from_a_parabola_through_the_path's_first_three_points_r2SCAN_GPa": 281, "structure_r2SCAN": {"cell_ang": [[-5.131, 0.0, 1.937], [5.131, 0.0, 1.937], [0.0, 10.296, 0.0]], "atoms_ang": ["Ta -3.113 2.574 1.937", "Ta 3.113 7.722 1.937", "Ta -3.761 5.765 1.937", "Ta 3.761 0.617 1.937", "Ta -3.761 9.679 1.937", "Ta 3.761 4.531 1.937", "N 2.700 2.574 1.937", "N -2.700 7.722 1.937", "N -4.649 1.223 1.937", "N 4.649 6.371 1.937", "N -4.649 3.925 1.937", "N 4.649 9.073 1.937", "N -1.972 0.762 1.937", "N 1.972 5.910 1.937", "N -1.972 4.386 1.937", "N 1.972 9.534 1.937"]}}, "path_r2SCAN": {"columns": ["strain_percent", "stress_GPa", "energy_meV_per_atom", "volume_change_percent", "strain_along_x_percent", "strain_along_y_percent", "the_Ta–N_bond_that_stretches_most_ang", "gap_eV"], "rows": ["0.0 | -0.02 | 0.0 | 0.0 | 0.0 | 0.0 | 2.034 | 1.63", "1.0 | 2.8 | 1.1 | 0.3 | -0.4 | -0.3 | 2.046 | 1.58", "2.5 | 7.02 | 6.9 | 0.8 | -1.0 | -0.7 | 2.065 | 1.51", "5.0 | 13.9 | 27.3 | 1.6 | -2.0 | -1.2 | 2.099 | 1.38", "7.5 | 20.4 | 60.4 | 2.6 | -2.9 | -1.7 | 2.137 | 1.25", "10.0 | 26.1 | 104.7 | 3.7 | -3.7 | -2.1 | 2.177 | 1.12", "12.5 | 31.1 | 158.5 | 4.9 | -4.4 | -2.5 | 2.22 | 1.01", "15.0 | 34.9 | 219.8 | 6.3 | -4.9 | -2.8 | 2.263 | 0.91", "17.5 | 37.8 | 286.7 | 7.8 | -5.4 | -3.0 | 2.308 | 0.75", "20.0 | 39.6 | 357.4 | 9.4 | -5.8 | -3.3 | 2.353 | 0.56", "22.5 | 40.6 | 430.4 | 11.0 | -6.2 | -3.4 | 2.399 | 0.41", "25.0 | 41.1 | 504.1 | 12.7 | -6.5 | -3.6 | 2.446 | 0.27", "27.5 | 41.0 | 577.9 | 14.4 | -6.8 | -3.8 | 2.492 | 0.16", "30.0 | 40.4 | 650.6 | 16.2 | -6.9 | -3.9 | 2.539 | 0.05", "32.5 | 39.4 | 721.6 | 18.1 | -7.2 | -4.0 | 2.587 | 0.0"]}, "tests_of_stability_r2SCAN": {"columns": ["strain_percent", "lowest_phonon", "stiffness_of_the_softest_long_wave_GPa"], "rows": ["7.5 | 0.60 THz at Γ | 59.2", "10.0 | 5.72i THz at Γ | –", "12.5 | 8.67i THz at Γ | –", "20.0 | 12.91i THz at Γ | –"]}, "path_PBEsol_strain_percent_and_stress_GPa": "0.0 0.01; 1.0 2.69; 2.5 6.77; 5.0 13.5; 7.5 20.1; 10.0 26.1; 12.5 31.1; 15.0 35.1; 17.5 38.1; 20.0 40.0; 22.5 41.0; 25.0 41.4; 27.5 41.3; 30.0 40.7; 32.5 39.7", "path_RPBE_strain_percent_and_stress_GPa": "0.0 -0.01; 1.0 2.48; 2.5 6.21; 5.0 12.3; 7.5 18.1; 10.0 23.3; 12.5 27.5; 15.0 30.7; 17.5 33.0; 20.0 34.5; 22.5 35.2; 25.0 35.3; 27.5 34.9; 30.0 34.2", "at_the_highest_stress_r2SCAN": {"space_group": "Cmcm (63)", "stresses_xx_yy_zz_yz_xz_xy_GPa_tension_positive": [0.03, 0.05, 41.1, 0.0, 0.0, 0.0], "bonds_in_the_cell_with_their_lengths_unstrained_and_here_ang": ["8 Ta–N: 2.03 to 2.45", "4 Ta–N: 2.05 to 2.46", "4 Ta–N: 2.04 to 2.05", "4 Ta–N: 2.05 to 2.05", "4 Ta–N: 1.95 to 1.94", "4 Ta–N: 2.26 to 2.16", "4 Ta–N: 2.14 to 2.03", "4 Ta–N: 2.23 to 2.08"], "structure": {"cell_ang": [[-4.798, 0.0, 2.421], [4.798, 0.0, 2.421], [0.0, 9.926, 0.0]], "atoms_ang": ["Ta -2.738 2.481 2.421", "Ta 2.738 7.444 2.421", "Ta -3.406 5.586 2.421", "Ta 3.406 0.623 2.421", "Ta -3.406 9.302 2.421", "Ta 3.406 4.340 2.421", "N 2.468 2.481 2.421", "N -2.468 7.444 2.421", "N -4.339 1.203 2.421", "N 4.339 6.166 2.421", "N -4.339 3.760 2.421", "N 4.339 8.722 2.421", "N -1.721 0.724 2.421", "N 1.721 5.686 2.421", "N -1.721 4.239 2.421", "N 1.721 9.202 2.421"]}}, "gaps_there_on_HSE06's_mesh_eV": {"HSE06": 1.07, "r2SCAN": 0.48}, "run_times": ["r²SCAN relaxation of the crystal, in VASP (16 atoms): 877 s on 32 vCPUs (AMD EPYC).", "r²SCAN relaxations along the path, in VASP, 2 runs (16 atoms): 706 to 1,261 s each on 32 vCPUs (AMD EPYC).", "r²SCAN single point at the peak, and a trial of moments, in VASP (16 atoms): 263 s on 32 vCPUs (AMD EPYC).", "HSE06 single point at the peak, in VASP (16 atoms): 1,267 s on 32 vCPUs (Intel Xeon).", "r²SCAN single point at the peak, in VASP (16 atoms): 44 s on 32 vCPUs (AMD EPYC).", "r²SCAN phonons and stiffness of the unstrained crystal, in VASP (32 atoms): 2,531 s on 32 vCPUs (AMD EPYC).", "r²SCAN phonons and stiffness of the strained crystal, in VASP, 4 runs (32 atoms): 3,197 to 5,399 s each on 32 vCPUs (AMD EPYC).", "PBEsol relaxation of the crystal, in VASP (16 atoms): 207 s on 32 vCPUs (Intel Xeon).", "PBEsol relaxations along the path, in VASP, 2 runs (16 atoms): 688 to 1,332 s each on 32 vCPUs (AMD EPYC).", "RPBE relaxation of the crystal, in VASP (16 atoms): 263 s on 32 vCPUs (AMD EPYC).", "RPBE relaxations along the path, in VASP (16 atoms): 1,332 s on 32 vCPUs (Intel Xeon)."]}